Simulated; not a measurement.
{"formula": "Pd6AuIn", "space_group": "C2/m", "property": "orbital make-up of the electronic states", "method": {"name": "r²SCAN, with Löwdin's projections of the states", "program": "our DFT code", "known_error": "In our tests on 61 crystals, our DFT code and VASP agreed within 0.05 eV on a centre and 1 point on a share nine times in ten, but another choice of orbitals often changes a share by 10 to 60% of itself, and typically moves a centre by 0.1 eV, or by 0.3 for an early metal's d and 0.7 for a metal's p."}, "notes": ["Our DFT code projects the states on free atoms' orbitals, made orthogonal by Löwdin's method, and our own script averages over energy, so counts and shares are approximate.", "A shell's centre is the mean energy of the middle 80% of its filled states, over all its element's atoms, and its marks are the means around their 10% and 90% points. Its count includes its share of the bonds, so a formally empty shell has one too.", "Energies are from the Fermi level, and states are counted down to −12 eV, or −17 for In 5s and In 5p. A shell may have gaps between its marks, so its centre is a mean and needn't be a level. Weight in a distant band can pull a mark far out, and the centre too.", "Densities of states are of both spins, and are converged to about 5%, except beside narrow peaks and in dips. Those at the Fermi level are averaged over about 0.1 eV, so beside a steep edge they take in its tail.", "The rest of the states lies in shells that aren't named, such as most elements' outer s, or in no orbital, as between the atoms. Most metals' empty p shells aren't projected on, so their neighbours' counts and shares take in part of that weight.", "These states are calculated without spin–orbit coupling, which would split Au 5d and In 5p."], "caution": "The crystal's structure or ground state is in some doubt; see the notes after the results.", "values": {"filled_shells": {"Pd 4d": {"electrons_per_atom": 9.4, "centre_eV": -2.36, "lower_mark_eV": -4.5, "upper_mark_eV": -0.6}, "Au 5d": {"electrons_per_atom": 9.7, "centre_eV": -4.06, "lower_mark_eV": -5.2, "upper_mark_eV": -1.3}, "In 5s": {"electrons_per_atom": 1.1, "centre_eV": -6.38, "lower_mark_eV": -7.8, "upper_mark_eV": -2.1}, "In 5p": {"electrons_per_atom": 1.9, "centre_eV": -3.61, "lower_mark_eV": -5.5, "upper_mark_eV": -1.2}}, "states_at_the_fermi_level_per_eV_per_atom": 0.63, "mean_states_per_eV_per_atom_in_ranges_from_the_fermi_level": {"−1.5 to 0 eV": 1.67, "−0.3 to 0 eV": 1.21, "0 to 0.3 eV": 0.47, "0 to 1.5 eV": 0.32}, "shares_at_the_fermi_level_percent": {"Pd 4d": 80, "In 5p": 5, "Au 5d": 3, "In 5s": 1, "the rest": 11}, "states_at_the_fermi_level_per_eV_per_atom_of_its_element": {"Pd 4d": 0.66, "Au 5d": 0.15, "In 5s": 0.066, "In 5p": 0.27}}, "structure": {"cell": {"a": 8.911, "b": 3.983, "c": 7.926, "beta": 116.45}, "sites": [["Pd", "4i", 0.2488, 0, 0.8748], ["Pd", "4i", 0.2507, 0, 0.3738], ["Pd", "4i", 0.4984, 0, 0.7491], ["Au", "2a", 0, 0, 0], ["In", "2c", 0, 0, 0.5]], "relaxed_in": "r²SCAN", "starting_structure": "a guess, made by putting other elements into another crystal's structure, and relaxing or resizing it with learned potentials"}, "ground_state": {"method": "r²SCAN", "program": "our DFT code", "energy_above_hull_meV_per_atom": 0, "magnetic_order": "none"}, "notes_on_the_results": {"notes": ["Within 1.5 eV of the Fermi level the density of states, per eV and atom and averaged over about 0.1 eV, is highest (2.25) at −1.45 eV. Within 1.5 eV of the Fermi level it is lowest (0.24) at the upper end of that range.", "The remaining notes are on the crystal's structure and ground state.", "Learned potentials relaxed some other structures of this formula and put them higher, and DFT didn't calculate them, so one may still be lower."]}, "run_times": {"this_property": ["Our DFT code, r²SCAN single point with density of states (8 atoms, 10×10×10 k-mesh, 19×19×19 k-mesh for the density of states): 94 s on 16 vCPUs (AMD EPYC)."]}}